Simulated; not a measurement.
{"reaction": "TaCl5 + CH3CH(CH3)OH → Ta(CH3CH(CH3)O)Cl4 + HCl", "what": "Protolysis in the gas: the CH3CH(CH3)O of CH3CH(CH3)OH takes the place of Cl on Ta, and that leaves with its H.", "abbreviations": {"CH3CH(CH3)O": "isopropoxide"}, "about": "One reaction of two uncharged molecules in the gas. The first is a precursor for atomic layer or chemical vapour deposition, a fragment of one or the product of its earlier exchanges, and the other a co-reactant, etchant, by-product or radical that it may meet. Such reactions run where doses overlap, and are only analogues of those on a surface. The reaction was listed by rule, so the same pair may react faster in another way, and its molecules may never have been made. Each is taken as a monomer, though some, such as BH3 and many of Al's, dimerise. Formulas show which atoms are joined, and no multiple bonds.", "method": {"program": "PySCF 2.15.1, in Gaussian basis sets with density fitting. Elements beyond Kr have scalar-relativistic core potentials, and lighter ones no relativity.", "search": "The learned potential OrbMol-v2 searched each molecule's shapes, conformers and spins. It sought the path from random guesses with the bonds half made, and by drawing the free molecules together, and followed each saddle down on both sides. Isomers of one complex are taken to interconvert freely.", "structures": "The lowest few forms of each molecule and the lowest path's saddles were relaxed in ωB97X-D3(BJ), in def2-TZVP with def2-SVP on C and H. So were that path's intermediates, and the reactants' complex and the deepest one where the potential binds them by over 34 kJ/mol, in one whole spin. That functional also gave the harmonic vibrations (by finite differences), the dipoles, the Mayer bond orders and the Hirshfeld charges, whose free atoms are spherical, spin-restricted Hartree–Fock ones.", "energies": "Single points on those structures in def2-TZVPD, with no counterpoise correction. ωB97M-V is the main method, and each molecule has the spin that is lowest in it. Open shells are unrestricted, and so is a singlet saddle, pair's complex or molecule with a partly filled d shell, where ωB97X-D3(BJ) finds that lower. Those states were tested for stability only in that functional, from which the others start. The d⁰ molecules of Cr, Ru and Os were tested too, unless a doubt says otherwise, but are taken as open shells only where all four functionals prefer that by 8 kJ/mol or more, since exact exchange favours it. Other singlet molecules are restricted and untested. r²SCAN has no exact exchange, and usually puts barriers too low. Spin–orbit coupling is left out, but for the levels of free O, OH and halogen atoms, which are from separate first-order PBE0 runs in our DFT code.", "CCSD(T)": "On restricted Hartree–Fock orbitals with a frozen core, in def2-TZVPP, plus MP2's change on going to def2-QZVPP. It isn't extrapolated to a complete basis. Transition metals' outer s and p shells, and the d shells of Ga to Br and In to I, are correlated in these valence bases with no counterpoise correction, which overbinds their saddles and complexes (by up to 26 kJ/mol, or 39%, in a few tests in MP2).", "thermal_terms": "Ideal gases at 1 bar, of rigid rotors with unscaled harmonic vibrations, each in one conformer. The entropy of modes under about 100 cm⁻¹ is damped by Grimme's formula. All the methods share these terms.", "rates": "Transition-state theory from the free reactants over each saddle, with Eckart's tunnelling. That is in series with their meeting, as hard spheres 5 Å across, and with the products' parting, by detailed balance with such a meeting (or for a single product, with its falling apart at kT/h). They're forward rates, in the limit of high pressure, with any complex in a steady state. An error of 10 kJ/mol changes one eightfold at 300 °C. The shared entropies' error can be tenfold too, and isn't in the spread."}, "known_errors": ["Against measurements on small molecules, ωB97M-V missed three of our five marks. Its reaction enthalpies are off by 7 kJ/mol on average (8%) in 27 cases with no transition metal, which passed, and by 20 (24%) in 14 with one, which missed. Its 16 rates of abstraction are off threefold on average, which passed. Its 12 other rates are off twentyfold, and their changes between like cases by 106%, which missed. The worst are its only two of transition metals: Ti(NMe2)4 with NH3 is ten million times too slow, for no known reason, and Fe(CO)4 with H2, which changes spin, 20,000 times too fast. Its 20 activation energies are off by 7 kJ/mol (42%), which missed. In that order CCSD(T), which lacks that Ti case, is off by 6%, 16%, elevenfold, eightfold and 21%. Four more cases have no calculated rate. Nearly all the rates are of silanes and germanes, and none is of Mo, W, Ru, Rh or Ir, nor of an exchange between centres, a silylation, an addition to an oxo or a transfer of O.", "In 47 random cases with a rate, most of them small, a separate search from other random starts gave one over ten times higher in 1 (2%), by 300,000 times, and over ten times lower in 2.", "DFT refines only the potential's lowest saddle for a stage, unless that fails. "], "molecules": {"TaCl5": {"spin": "singlet", "reacting_bonds": ["Ta–Cl 2.27 Å, order 1.22"], "charges_e": ["Ta +0.61"], "dipole_D": 0.0, "symmetry_number": 6}, "CH3CH(CH3)OH": {"spin": "singlet", "reacting_bonds": ["H–O 0.96 Å, order 0.98"], "dipole_D": 1.7, "symmetry_number": 1}, "Ta(CH3CH(CH3)O)Cl4": {"spin": "singlet", "reacting_bonds": ["Ta–O 1.82 Å, order 1.33"], "charges_e": ["Ta +0.67"], "dipole_D": 4.28, "symmetry_number": 1}, "HCl": {"spin": "singlet", "reacting_bonds": ["H–Cl 1.28 Å, order 0.99"], "dipole_D": 1.26, "symmetry_number": 1}}, "reaction_enthalpy_at_298_K_kJ_mol": {"ωB97M-V": -45.9, "PW6B95-D3(BJ)": -38.6, "PBE0-D3(BJ)": -37.0, "r²SCAN-D4": -39.7, "CCSD(T)": -49.1, "range": "12.1 kJ/mol, 29% of their mean size", "signs": "agree"}, "of_which_zero_point_kJ_mol": -10.9, "reaction_entropy_at_298_K_J_mol_K": -14.9, "ωB97M-V_reaction_free_energy_at_1_bar_kJ_mol": {"100 °C": -39.5, "200 °C": -37.0, "300 °C": -34.4, "400 °C": -31.7}, "paths": [{"whole_spin": "singlet", "tries": 176, "path": "The lowest found. A lower one may exist.", "stages": [{"saddle_between": "the reactants' complex and the products' complex, by descents on the potential, whose saddle is like this one", "imaginary_mode_cm-1": "694i", "enthalpy_over_the_free_reactants_at_298_K_kJ_mol": {"ωB97M-V": -20.6, "PW6B95-D3(BJ)": -15.7, "PBE0-D3(BJ)": -19.9, "r²SCAN-D4": -27.2, "range": "11.5 kJ/mol, 55% of their mean size", "signs": "agree"}, "of_which_zero_point_kJ_mol": -9.2, "entropy_at_298_K_J_mol_K": -178.1, "parting": ["Ta–Cl 2.71 Å, order 0.46", "H–O 1.39 Å, order 0.23"], "forming": ["Ta–O 1.98 Å, order 0.85", "H–Cl 1.43 Å, order 0.67"], "charge_on_the_first_reactants_atoms_e": -0.07, "structure_Å": "Ta 0.00 0.00 0.00; Cl 0.12 -0.96 -2.10; Cl 1.64 -1.29 0.87; Cl 1.13 1.86 -0.71; Cl -2.21 1.23 -0.97; Cl -0.47 1.05 2.03; C -3.66 -2.19 0.94; H -3.43 -3.05 0.29; H -4.27 -2.54 1.79; H -4.25 -1.46 0.37; C -2.38 -1.56 1.46; H -2.61 -0.68 2.09; C -1.50 -2.53 2.24; H -0.61 -2.03 2.65; H -1.17 -3.36 1.59; H -2.07 -2.95 3.08; O -1.64 -1.06 0.32; H -2.32 -0.06 -0.37"}], "lowest_complexes_found": [{"what": "the reactants' complex", "enthalpy_over_the_free_reactants_at_298_K_kJ_mol": {"ωB97M-V": -100.4, "PW6B95-D3(BJ)": -94.1, "PBE0-D3(BJ)": -91.7, "r²SCAN-D4": -92.9, "range": "8.7 kJ/mol, 9% of their mean size", "signs": "agree"}, "entropy_at_298_K_J_mol_K": -163.1, "parting": ["Ta–Cl 2.34 Å, order 1.06", "H–O 0.97 Å, order 0.92"], "forming": ["Ta–O 2.23 Å, order 0.38", "H–Cl 2.64 Å, order 0.00"], "charge_on_the_first_reactants_atoms_e": -0.25}]}], "rates": {"°C": [100, 200, 300, 400], "log10_rate_constant_cm3_per_molecule_and_s": {"ωB97M-V": [-12.9, -13.4, -13.7, -13.9], "PW6B95-D3(BJ)": [-13.6, -13.9, -14.1, -14.2], "PBE0-D3(BJ)": [-13.0, -13.5, -13.8, -13.9], "r²SCAN-D4": [-12.0, -12.7, -13.1, -13.3], "range": [1.6, 1.2, 1.0, 0.9]}, "ωB97M-V_log10_chance_per_collision": [-3.4, -3.9, -4.3, -4.5], "ωB97M-V_limited_at_300_°C_by": "a saddle", "ωB97M-V_tunnelling_factor_at_the_highest_saddle": [1.0, 1.0, 1.0, 1.0]}, "doubts": ["Some of these results are doubtful; see the notes after them."], "notes_on_the_results": {"doubts": ["Its highest saddle lies below the free reactants in electronic energy, where transition-state theory overstates the rate. No barrier was sought on the way into the complex before it."]}, "run_times": ["search over shapes, conformers and spins, with the learned potential OrbMol-v2, 4 runs (2 to 16 atoms): 10 to 93 s each on 4 vCPUs (AMD EPYC).", "ωB97X-D3(BJ) relaxations and vibrations, and single points in four functionals, in PySCF (6 atoms): 623 s on 8 vCPUs (AMD EPYC).", "ωB97X-D3(BJ) relaxations and vibrations, and single points in four functionals, in PySCF, 2 runs (2 to 12 atoms): 8 to 201 s each on 4 vCPUs (AMD EPYC).", "ωB97X-D3(BJ) relaxations and vibrations, and single points in four functionals, in PySCF (16 atoms): 1,669 s on 16 vCPUs (AMD EPYC).", "search for a reaction's path, with the learned potential OrbMol-v2, 2 runs (18 atoms): 316 to 516 s each on 16 vCPUs (AMD EPYC, Intel Xeon).", "ωB97X-D3(BJ) saddle search and vibrations, and single points in four functionals, in PySCF (18 atoms): 1,313 s on 16 vCPUs (AMD EPYC).", "ωB97X-D3(BJ) relaxation of a complex, its vibrations, and single points in four functionals, in PySCF (18 atoms): 1,370 s on 16 vCPUs (AMD EPYC).", "CCSD(T) in a triple-zeta basis, and MP2 in that and a quadruple-zeta one, in PySCF (6 atoms): 460 s on 16 vCPUs (AMD EPYC).", "CCSD(T) in a triple-zeta basis, and MP2 in that and a quadruple-zeta one, in PySCF (12 atoms): 253 s on 8 vCPUs (Intel Xeon).", "CCSD(T) in a triple-zeta basis, and MP2 in that and a quadruple-zeta one, in PySCF (16 atoms): 6,038 s on 32 vCPUs (AMD EPYC).", "CCSD(T) in a triple-zeta basis, and MP2 in that and a quadruple-zeta one, in PySCF (2 atoms): 4 s on 4 vCPUs (AMD EPYC)."]}